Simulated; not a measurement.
{"material": "F-43m ZnTe(110) on F-43m BAs(110)", "family": "junctions of semiconductors and insulators", "design": {"substrate": "BAs", "film": "ZnTe", "fit": 1}, "method": "One abrupt interface between two stoichiometric slabs in vacuum, at 0 K, with the film strained to the substrate. Indices are on the axes of each space group's standard setting. Each crystal was relaxed beforehand in r²SCAN+rVV10 in VASP. The learned potential PET-MAD ranked its faces and endings, and with D3 chose the arrangement, and but for magnetic metals and some other magnets set the film's thinning and inner displacements and each slab's far face, which DFT holds as they are. r²SCAN+rVV10 in our DFT code (PAW, 480 eV, dipole correction) relaxed up to 6 Å on each side of the interface, and the same atoms of each slab alone, for up to three pairs of endings. The values are those of the pair with the highest work of separation less the cost of its two cuts, which is the potential's less what the bare slabs gain in DFT. Band edges are those of the unstrained bulk crystals in HSE06, plus any spin–orbit shift from r²SCAN in VASP, lined up by the atoms' potentials in each slab's middle, and followed to the interface along any field there.", "check_against_measurements": {"summary": "The valence offsets were compared with published measurements on 103 pairs, whatever face was measured, and the conduction offsets on 40, many of them derived from measured gaps. They were 0.91 and 0.93 eV off (root mean square). Half of the valence offsets were within 0.38 eV, but 19 missed by over 1 eV, and the worst by 3.9 eV. Sorted afterwards, those with a face that is said to be made neutral by a partly filled plane, or with a warning of a field, did no better than predicting no change, and those with a gap of over 6 eV were about 1.2 eV off. The work and the dipole are unchecked. About a fifth of the library was added after this comparison: most of its magnets, ordered alloys and semimetals, every crystal of over 24 atoms, and those with Pr, Nd or a noble gas.", "properties": {"valence offset": {"bar": "missed, with a mean error in a change of 0.92 eV, against a bar of 0.35 and 1.76 for predicting no change", "least_change_taken_as_resolved": "0.95 eV"}, "conduction offset": {"bar": "missed, with a mean error in a change of 0.70 eV, against a bar of 0.35 and 1.42 for predicting no change", "least_change_taken_as_resolved": "0.95 eV"}}}, "known_limit": "Our DFT code often warns that a k-mesh, which is shifted off Γ, lacks the crystal's symmetry. For 107 bulk crystals with that warning, the HSE06 gaps were within 0.1 eV of VASP's. Its effect on the slabs is untested.", "warnings": ["Nothing tests how far the two crystals would react in time, or whether this interface could be grown. Other faces, endings or oxygen contents can give very different values."], "substrate": {"formula": "BAs", "space_group": "F-43m", "lattice_lengths_A": [4.78, 4.78, 4.78], "face": "(110)", "cells_in_the_ending": 1, "outer_planes_before_relaxing": "BAs, BAs at 1.7 Å", "on_the_relaxed_bare_face": "each element's outermost atom lies at a depth of 0.0 Å for As and 0.5 Å for B", "hse06_gap_eV": 1.75, "r2scan_rvv10_gap_without_spin_orbit_coupling_eV": 1.34, "spin_orbit_coupling_included": true, "bare_ionisation_energy_eV": 5.45, "bare_electron_affinity_eV": 3.69}, "film": {"formula": "ZnTe", "space_group": "F-43m", "lattice_lengths_A": [6.085, 6.085, 6.085], "face": "(110)", "cells_in_the_ending": 1, "outer_planes_before_relaxing": "ZnTe, ZnTe at 2.2 Å", "on_the_relaxed_bare_face": "each element's outermost atom lies at a depth of 0.0 Å for Te and 0.8 Å for Zn", "note": "The lattice lengths are the unstrained crystal's, and the bare levels the strained film's.", "hse06_gap_eV": 2.03, "r2scan_rvv10_gap_without_spin_orbit_coupling_eV": 1.83, "spin_orbit_coupling_included": true, "bare_ionisation_energy_eV": 5.34, "bare_electron_affinity_eV": 3.3}, "fit": "2 cells of ZnTe(110) on 3 of BAs(110), with [001] along [1-1-2], in 48.5 Å² and 120 atoms; the film is strained by −3.8% and −3.8% in the plane and +3.1% along its normal", "values": {"valence_offset_eV": -0.77, "conduction_offset_eV": -0.49, "work_of_separation_J_per_m2": 0.8, "shortest_distance_across_A": 2.09, "interface_dipole_eV": -0.88, "alignment": "staggered (type II), with the lower conduction edge in ZnTe and the higher valence edge in BAs"}, "standard_errors": {}, "definitions": {"valence_offset_eV": "The film's valence edge less the substrate's.", "conduction_offset_eV": "The film's conduction edge less the substrate's.", "work_of_separation_J_per_m2": "The energy to part the interface into two relaxed slabs, with the film still strained.", "shortest_distance_across_A": "The shortest distance between an atom of the substrate and one of the film.", "interface_dipole_eV": "How far joining raises the film's levels against the substrate's, from where a common vacuum level puts them."}, "search": ["the learned potential PET-MAD, with D3's dispersion, relaxed 32 placings, and has a work of separation of 0.81 J/m² for this one", "BAs ends, before relaxing and in one cell of its face, in BAs, BAs at 1.7 Å", "ZnTe ends, before relaxing and in one cell of its face, in ZnTe, ZnTe at 2.2 Å"], "other_endings": [], "bonding": "shortest distance across 2.09 Å (Zn–B, the film's atom first); contacts within 1.17 times their covalent radii and 0.7 Å of both atoms' shortest: Zn–B 2.1 per nm² at 2.09 Å, Te–B 4.1 per nm² at 2.27–2.47 Å, Zn–As 4.1 per nm² at 2.37–2.71 Å, Te–As 2.1 per nm² at 2.77 Å", "structure": {"cell_A": [[3.38, 4.78, 0.0], [-6.761, 4.78, 0.0], [0.0, 0.0, 56.0]], "symbols": "B As B As B As B As B As B As B As B As B As B As B As B As B As B As B As B As B As B As B As B As B As B As B As B As B As B As B As B As B As B As B As B As B As B As B As B As B As B As B As B As B As B As Zn Te Zn Te Zn Te Zn Te Zn Te Zn Te Zn Te Zn Te Zn Te Zn Te Zn Te Zn Te Zn Te Zn Te Zn Te Zn Te Zn Te Zn Te", "substrate_atoms": 84, "positions_from_the_learned_potential_A": [[-1.69, 6.9, 7.51], [-3.38, 5.9, 6.98], [-3.38, 9.56, 8.81], [-5.07, 3.61, 8.82], [-1.69, 7.16, 10.52], [-3.38, 5.97, 10.51], [-3.38, 4.78, 12.2], [-1.69, 8.37, 12.2], [-1.69, 7.17, 13.89], [-3.38, 5.98, 13.89], [-3.38, 4.78, 15.58], [-5.07, 3.59, 15.58], [-1.69, 7.17, 17.27], [-3.38, 5.98, 17.27], [-3.38, 9.56, 18.96], [-5.07, 3.59, 18.96], [-1.69, 7.17, 20.65], [-3.38, 5.98, 20.65], [-3.38, 4.78, 22.34], [-5.07, 3.59, 22.34], [-1.69, 7.17, 24.03], [-3.38, 5.98, 24.03], [-3.37, 4.77, 25.7], [-5.06, 3.59, 25.72], [-1.68, 7.19, 27.43], [-3.33, 5.99, 27.36], [-3.39, 4.8, 29.02], [-5.1, 3.7, 29.07], [-5.07, 6.9, 7.51], [-0.0, 1.12, 6.98], [-0.0, 4.78, 8.81], [1.69, 3.61, 8.82], [-5.07, 7.16, 10.52], [0.0, 1.19, 10.51], [0.0, 0.0, 12.2], [1.69, 3.59, 12.2], [1.69, 2.39, 13.89], [0.0, 1.2, 13.89], [0.0, 0.0, 15.58], [1.69, 3.59, 15.58], [-5.07, 7.17, 17.27], [0.0, 1.2, 17.27], [-0.0, 4.78, 18.96], [1.69, 3.59, 18.96], [1.69, 2.39, 20.65], [0.0, 1.2, 20.65], [0.0, 0.0, 22.34], [1.69, 3.59, 22.34], [-5.07, 7.17, 24.03], [-0.0, 1.2, 24.03], [-3.38, 9.56, 25.71], [1.69, 3.6, 25.69], [-5.05, 7.12, 27.33], [-0.03, 1.23, 27.37], [-0.03, 0.08, 29.05], [1.78, 3.56, 28.95], [-1.69, 2.12, 7.51], [-0.0, 5.9, 6.98], [-3.38, 4.78, 8.81], [-1.69, 3.61, 8.82], [-1.69, 2.38, 10.52], [0.0, 5.97, 10.51], [0.0, 4.78, 12.2], [-1.69, 3.59, 12.2], [-1.69, 2.39, 13.89], [0.0, 5.98, 13.89], [0.0, 4.78, 15.58], [-1.69, 3.59, 15.58], [-1.69, 2.39, 17.27], [0.0, 5.98, 17.27], [-3.38, 4.78, 18.96], [-1.69, 3.59, 18.96], [-1.69, 2.39, 20.65], [0.0, 5.98, 20.65], [0.0, 4.78, 22.34], [-1.69, 3.59, 22.34], [-1.69, 2.39, 24.03], [-0.0, 5.98, 24.03], [-0.02, 4.78, 25.74], [-1.7, 3.57, 25.72], [-1.73, 2.41, 27.41], [0.0, 5.94, 27.48], [-0.05, 4.59, 29.15], [-1.74, 3.45, 29.21], [1.93, 4.86, 48.23], [-0.48, 5.04, 49.02], [-1.15, 4.09, 46.67], [-0.36, 1.62, 46.5], [2.21, 5.25, 44.3], [-0.37, 5.18, 44.37], [-1.15, 4.07, 42.12], [-0.35, 1.62, 42.12], [2.23, 5.27, 39.91], [-0.35, 5.2, 39.91], [-1.15, 4.07, 37.69], [-0.35, 1.62, 37.69], [2.15, 5.28, 35.5], [-0.42, 5.16, 35.44], [-1.12, 4.03, 33.16], [-0.37, 1.58, 33.26], [-0.75, 1.3, 30.6], [0.01, 5.44, 31.25], [-1.45, 7.25, 48.23], [-3.86, 7.43, 49.02], [-4.53, 6.48, 46.67], [-3.74, 4.01, 46.5], [-1.17, 7.64, 44.3], [-3.75, 7.57, 44.37], [-4.53, 6.46, 42.12], [-3.73, 4.01, 42.12], [-1.15, 7.66, 39.91], [-3.73, 7.59, 39.91], [-4.53, 6.46, 37.69], [-3.73, 4.01, 37.69], [-1.1, 7.64, 35.5], [-3.69, 7.64, 35.5], [-4.63, 6.28, 33.55], [-3.76, 3.9, 33.19], [-1.62, 7.43, 31.17], [-4.11, 6.49, 30.72]], "relaxed_positions_A": [[-1.69, 6.9, 7.51], [-3.38, 5.9, 6.98], [-3.38, 9.56, 8.81], [-5.07, 3.61, 8.82], [-1.69, 7.16, 10.52], [-3.38, 5.97, 10.51], [-3.38, 4.78, 12.2], [-1.69, 8.37, 12.2], [-1.69, 7.17, 13.89], [-3.38, 5.98, 13.89], [-3.38, 4.78, 15.58], [-5.07, 3.59, 15.58], [-1.69, 7.17, 17.27], [-3.38, 5.98, 17.27], [-3.38, 9.56, 18.96], [-5.07, 3.59, 18.96], [-1.69, 7.17, 20.65], [-3.38, 5.98, 20.65], [-3.38, 4.78, 22.34], [-5.07, 3.59, 22.34], [-1.69, 7.17, 24.03], [-3.38, 5.98, 24.03], [-3.37, 4.78, 25.71], [-5.06, 3.59, 25.73], [-1.68, 7.2, 27.45], [-3.35, 5.99, 27.38], [-3.4, 4.82, 29.06], [-5.09, 3.72, 29.09], [-5.07, 6.9, 7.51], [-0.0, 1.12, 6.98], [-0.0, 4.78, 8.81], [1.69, 3.61, 8.82], [-5.07, 7.16, 10.52], [0.0, 1.19, 10.51], [0.0, 0.0, 12.2], [1.69, 3.59, 12.2], [1.69, 2.39, 13.89], [0.0, 1.2, 13.89], [0.0, 0.0, 15.58], [1.69, 3.59, 15.58], [-5.07, 7.17, 17.27], [0.0, 1.2, 17.27], [0.0, 4.78, 18.96], [1.69, 3.59, 18.96], [1.69, 2.39, 20.65], [0.0, 1.2, 20.65], [0.0, 0.0, 22.34], [1.69, 3.59, 22.34], [-5.07, 7.17, 24.03], [0.0, 1.2, 24.03], [-3.38, 9.56, 25.71], [1.69, 3.6, 25.7], [-5.06, 7.13, 27.34], [-0.03, 1.22, 27.37], [-0.04, 0.08, 29.07], [1.78, 3.57, 28.96], [-1.69, 2.12, 7.51], [-0.0, 5.9, 6.98], [-3.38, 4.78, 8.81], [-1.69, 3.61, 8.82], [-1.69, 2.38, 10.52], [0.0, 5.97, 10.51], [0.0, 4.78, 12.2], [-1.69, 3.59, 12.2], [-1.69, 2.39, 13.89], [0.0, 5.98, 13.89], [0.0, 4.78, 15.58], [-1.69, 3.59, 15.58], [-1.69, 2.39, 17.27], [0.0, 5.98, 17.27], [-3.38, 4.78, 18.96], [-1.69, 3.59, 18.96], [-1.69, 2.39, 20.65], [0.0, 5.98, 20.65], [0.0, 4.78, 22.34], [-1.69, 3.59, 22.34], [-1.69, 2.39, 24.03], [0.0, 5.98, 24.03], [-0.01, 4.78, 25.75], [-1.7, 3.58, 25.72], [-1.73, 2.41, 27.42], [0.0, 5.95, 27.48], [-0.03, 4.6, 29.15], [-1.73, 3.48, 29.22], [1.93, 4.83, 48.25], [-0.48, 5.01, 49.04], [-1.14, 4.06, 46.69], [-0.36, 1.59, 46.52], [2.22, 5.22, 44.32], [-0.37, 5.15, 44.39], [-1.15, 4.04, 42.15], [-0.35, 1.59, 42.15], [2.23, 5.24, 39.93], [-0.35, 5.17, 39.93], [-1.15, 4.04, 37.71], [-0.35, 1.59, 37.71], [2.15, 5.27, 35.49], [-0.42, 5.11, 35.44], [-1.11, 3.99, 33.11], [-0.33, 1.54, 33.26], [-0.74, 1.35, 30.58], [0.03, 5.46, 31.25], [-1.45, 7.22, 48.25], [-3.86, 7.4, 49.04], [-4.52, 6.45, 46.69], [-3.74, 3.98, 46.52], [-1.17, 7.61, 44.32], [-3.75, 7.54, 44.39], [-4.53, 6.43, 42.15], [-3.73, 3.98, 42.15], [-1.15, 7.63, 39.93], [-3.73, 7.57, 39.93], [-4.53, 6.43, 37.71], [-3.73, 3.98, 37.71], [-1.08, 7.59, 35.51], [-3.67, 7.63, 35.54], [-4.58, 6.27, 33.57], [-3.76, 3.87, 33.24], [-1.65, 7.41, 31.2], [-4.08, 6.46, 30.77]], "largest_force_eV_per_A": 0.016}, "run_times": ["structure search with the learned potential PET-MAD and D3 (120 atoms): 186 s on 16 vCPUs (Intel Xeon).", "r²SCAN+rVV10 potentials and edges of a bulk crystal in our DFT code, 2 runs (2 atoms): 4 s each on 16 vCPUs (AMD EPYC).", "HSE06 band edges of a bulk crystal in our DFT code, 2 runs (2 atoms): 8 to 26 s each on 16 vCPUs (Intel Xeon).", "r²SCAN+rVV10 relaxation of a slab in our DFT code, 3 runs (36 to 120 atoms): 25 to 363 s each on 16 vCPUs (AMD EPYC, Intel Xeon).", "r²SCAN+rVV10 single point of a slab in our DFT code, 3 runs (36 to 120 atoms): 29 to 156 s each on 16 vCPUs (AMD EPYC, Intel Xeon)."]}